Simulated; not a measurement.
{"series": "Single impacts of Ar at 50 eV on amorphous SiO₂, along the normal, aimed at point 1 of an evenly scattered sequence", "what_changes": "the surface's ending or coverage, and with it the atoms at the aim", "about": "These values are gathered from the members' own records, and the series may have further members that aren't given here. A pair of members is compared in the methods that have both. The methods disagree on it if two put it in opposite orders, each by more than any stated margin, and it's otherwise too close to tell if one is within that margin. Signs are counted likewise. A percentage is null where the mean size is within the margin. Agreement between methods doesn't show that they're right.", "quantities": [{"quantity": "the projectile's greatest depth beneath the top layer of Si atoms, in Å", "methods_and_checks": ["Each value is from one trajectory of a neutral atom into a slab at rest, by Born–Oppenheimer dynamics in VASP in the functional that is named. It hasn't been checked against measurements. That layer's height is the one above which the slab at rest has about one such atom per 30 Å²."], "members": [{"member": "a rearranged form of amorphous SiO₂ with F", "note": "Its highest Si, which is bonded to 3 O and 1 F, lies 1.1 Å above that layer, and its highest atom of any kind 2.3 Å. Its own record lists a doubt.", "r²SCAN": 0.18}, {"member": "amorphous SiO₂ with 1.4 free OH per nm²", "note": "Its highest Si, which is bonded to 4 O, lies 0.7 Å above that layer, and its highest atom of any kind 1.8 Å. Its own record lists a doubt.", "r²SCAN": 2.91}, {"member": "amorphous SiO₂ with 2.1 OSiMe₃ and 2.1 OH per nm²", "note": "It goes right through the slab. Its highest Si, which is bonded to 3 C and 1 O, lies 2.6 Å above that layer, and its highest atom of any kind 4.7 Å. Its own record lists a doubt."}, {"member": "amorphous SiO₂ with 4.1 Si–CH₃ per nm²", "note": "It goes right through the slab. Its highest Si, which is bonded to 1 C and 3 O, lies 0.6 Å above that layer, and its highest atom of any kind 2.8 Å. Its own record lists a doubt."}]}, {"quantity": "the greatest kinetic energy of any of the slab's atoms, in eV", "methods_and_checks": ["Each value is from one trajectory of a neutral atom into a slab at rest, by Born–Oppenheimer dynamics in VASP in the functional that is named. It hasn't been checked against measurements."], "members": [{"member": "a rearranged form of amorphous SiO₂ with F", "note": "Its own record lists a doubt.", "r²SCAN": 28.26}, {"member": "amorphous SiO₂ with 1.4 free OH per nm²", "note": "Its own record lists a doubt.", "r²SCAN": 23.75}, {"member": "amorphous SiO₂ with 2.1 OSiMe₃ and 2.1 OH per nm²", "note": "Its own record lists a doubt.", "r²SCAN": 13.46}, {"member": "amorphous SiO₂ with 4.1 Si–CH₃ per nm²", "note": "Its own record lists a doubt.", "r²SCAN": 6.18}]}, {"quantity": "the potential energy at the step with the greatest force on the projectile, in eV", "methods_and_checks": ["Single points in VASP on structures from one r²SCAN trajectory for each member, counted from the slab at rest and the projectile far away. All the methods share those structures, and what an impact leaves is partly chance, so their agreement doesn't make a jump between members a trend. No such energy has been checked against a measurement."], "members": [{"member": "a rearranged form of amorphous SiO₂ with F", "note": "Its own record lists a doubt.", "r²SCAN": 15.85, "r²SCAN+rVV10": 15.71, "PBEsol": 15.05, "RPBE": 16.11}, {"member": "amorphous SiO₂ with 1.4 free OH per nm²", "note": "Its own record lists a doubt.", "r²SCAN": 16.64, "r²SCAN+rVV10": 16.52, "PBEsol": 15.68, "RPBE": 16.87}, {"member": "amorphous SiO₂ with 2.1 OSiMe₃ and 2.1 OH per nm²", "note": "Its own record lists a doubt.", "r²SCAN": 11.69, "r²SCAN+rVV10": 11.52, "PBEsol": 11.07, "RPBE": 12.31}, {"member": "amorphous SiO₂ with 4.1 Si–CH₃ per nm²", "note": "Its own record lists a doubt.", "r²SCAN": 10.43, "r²SCAN+rVV10": 10.23, "PBEsol": 9.79, "RPBE": 11.25}], "agreement": {"margin": 0.2, "all methods": {"on_each_member's_sign": {"agree": 4, "disagree": 0}, "on_each_pair's_order": {"agree": 6, "disagree": 0}}, "r²SCAN+rVV10 against r²SCAN": {"on_each_member's_sign": {"agree": 4, "disagree": 0}, "on_each_pair's_order": {"agree": 6, "disagree": 0}, "mean_difference": -0.157, "mean_absolute_difference_as_percent_of_the_mean_size": 1.2, "mean_absolute_difference_in_changes_between_members_as_percent_of_their_mean_size": 1.2}, "PBEsol against r²SCAN": {"on_each_member's_sign": {"agree": 4, "disagree": 0}, "on_each_pair's_order": {"agree": 6, "disagree": 0}, "mean_difference": -0.755, "mean_absolute_difference_as_percent_of_the_mean_size": 5.5, "mean_absolute_difference_in_changes_between_members_as_percent_of_their_mean_size": 5.2}, "RPBE against r²SCAN": {"on_each_member's_sign": {"agree": 4, "disagree": 0}, "on_each_pair's_order": {"agree": 6, "disagree": 0}, "mean_difference": 0.483, "mean_absolute_difference_as_percent_of_the_mean_size": 3.5, "mean_absolute_difference_in_changes_between_members_as_percent_of_their_mean_size": 9.3}}}]}